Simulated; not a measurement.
{"series": "On MnCl₂(10-14), one Mn atom takes one PF₃ after another", "what_changes": "their number", "about": "These values are gathered from the members' own records, and the series may have further members that aren't given here. A pair of members is compared in the methods that have both. The methods disagree on it if two put it in opposite orders, each by more than any stated margin, and it's otherwise too close to tell if one is within that margin. Signs are counted likewise. A percentage is null where the mean size is within the margin. Agreement between methods doesn't show that they're right.", "quantities": [{"quantity": "the energy to take up the last ligand, in eV", "methods_and_checks": ["A model of a step in thermal atomic layer etching. Materials and reagents are varied systematically, so this pair needn't be a known or workable etch. Each value is the energy of its equation's right side less the left, so a large positive one is a very unfavourable step. What isn't in square brackets is a gas. Each gas is the one written molecule, though some would condense or form dimers, as those of Al and Ga do strongly. Plane-wave PAW DFT, with no zero-point terms. Learned potentials proposed the structures, r²SCAN+rVV10 converged them, and any other method is a single point on those. RPBE has no dispersion term, so can put a state that dispersion binds, as it does a large adsorbed molecule, far too high. This sort of step hasn't been checked against measurements on surfaces. With two or more ligands on the atom, one search alone can miss a far lower form. "], "members": [{"member": "1", "note": "[surface] + PF₃ → [Mn with 1 PF₃].", "r²SCAN+rVV10": -0.47, "HSE06-D3(BJ)": -0.45, "rev-vdW-DF2": -0.32, "RPBE": 0.09, "ωB97M-V": -0.39}, {"member": "2", "note": "[Mn with 1 PF₃] + PF₃ → [Mn with 2 PF₃]. With 2 PF₃, 1 of the surface's own Cl has gone to a new site, and that state's energy includes this, on which the methods can differ much. In r²SCAN+rVV10 the last PF₃'s uptake costs energy. Only forms that hold it on this Mn atom were counted, so that state may be a forced one, whose energy includes the cost of opening the site, or a lower form was missed. The bonds that tie the atom to the surface fall from 5 to 4. By a learned potential, the surface with 2 PF₃ on its Mn atom is metastable by about 0.8 eV.", "r²SCAN+rVV10": 0.24, "HSE06-D3(BJ)": 0.39, "rev-vdW-DF2": 0.4, "RPBE": 0.85, "ωB97M-V": 0.47}], "agreement": {"margin": 0.03, "all methods but RPBE": {"on_each_member's_sign": {"agree": 2, "disagree": 0}, "on_each_pair's_order": {"agree": 1, "disagree": 0}}, "all methods": {"on_each_member's_sign": {"agree": 1, "disagree": 1}, "on_each_pair's_order": {"agree": 1, "disagree": 0}}, "HSE06-D3(BJ) against r²SCAN+rVV10": {"on_each_member's_sign": {"agree": 2, "disagree": 0}, "on_each_pair's_order": {"agree": 1, "disagree": 0}, "mean_difference": 0.085, "mean_absolute_difference_as_percent_of_the_mean_size": 23.9, "mean_absolute_difference_in_changes_between_members_as_percent_of_their_mean_size": 18.3}, "rev-vdW-DF2 against r²SCAN+rVV10": {"on_each_member's_sign": {"agree": 2, "disagree": 0}, "on_each_pair's_order": {"agree": 1, "disagree": 0}, "mean_difference": 0.155, "mean_absolute_difference_as_percent_of_the_mean_size": 43.7, "mean_absolute_difference_in_changes_between_members_as_percent_of_their_mean_size": 1.4}, "ωB97M-V against r²SCAN+rVV10": {"on_each_member's_sign": {"agree": 2, "disagree": 0}, "on_each_pair's_order": {"agree": 1, "disagree": 0}, "mean_difference": 0.155, "mean_absolute_difference_as_percent_of_the_mean_size": 43.7, "mean_absolute_difference_in_changes_between_members_as_percent_of_their_mean_size": 21.1}, "RPBE against r²SCAN+rVV10": {"on_each_member's_sign": {"agree": 1, "disagree": 1}, "on_each_pair's_order": {"agree": 1, "disagree": 0}, "mean_difference": 0.585, "mean_absolute_difference_as_percent_of_the_mean_size": 164.8, "mean_absolute_difference_in_changes_between_members_as_percent_of_their_mean_size": 7.0}}}, {"quantity": "the energy for the atom to leave with its ligands, in eV", "methods_and_checks": ["A model of a step in thermal atomic layer etching. Materials and reagents are varied systematically, so this pair needn't be a known or workable etch. Each value is the energy of its equation's right side less the left, so a large positive one is a very unfavourable step. What isn't in square brackets is a gas. Each gas is the one written molecule, though some would condense or form dimers, as those of Al and Ga do strongly. Plane-wave PAW DFT, with no zero-point terms. Learned potentials proposed the structures, r²SCAN+rVV10 converged them, and any other method is a single point on those. RPBE has no dispersion term, so can put a state that dispersion binds, as it does a large adsorbed molecule, far too high. This sort of step hasn't been checked against measurements on surfaces. With two or more ligands on the atom, one search alone can miss a far lower form. "], "members": [{"member": "1", "note": "[Mn with 1 PF₃] → [vacancy] + MnCl₂(PF₃).", "r²SCAN+rVV10": 2.92, "HSE06-D3(BJ)": 3.15, "rev-vdW-DF2": 2.39, "RPBE": 0.93, "ωB97M-V": 3.22}, {"member": "2", "note": "[Mn with 2 PF₃] → [vacancy] + MnCl₂(PF₃)₂. With 2 PF₃, 1 of the surface's own Cl has gone to a new site, and that state's energy includes this, on which the methods can differ much. In r²SCAN+rVV10 the last PF₃'s uptake costs energy. Only forms that hold it on this Mn atom were counted, so that state may be a forced one, whose energy includes the cost of opening the site, or a lower form was missed. The bonds that tie the atom to the surface fall from 5 to 4. By a learned potential, the surface with 2 PF₃ on its Mn atom is metastable by about 0.8 eV.", "r²SCAN+rVV10": 2.26, "HSE06-D3(BJ)": 2.42, "rev-vdW-DF2": 1.7, "RPBE": 0.04, "ωB97M-V": 2.47}], "agreement": {"margin": 0.03, "all methods but RPBE": {"on_each_member's_sign": {"agree": 2, "disagree": 0}, "on_each_pair's_order": {"agree": 1, "disagree": 0}}, "all methods": {"on_each_member's_sign": {"agree": 2, "disagree": 0}, "on_each_pair's_order": {"agree": 1, "disagree": 0}}, "HSE06-D3(BJ) against r²SCAN+rVV10": {"on_each_member's_sign": {"agree": 2, "disagree": 0}, "on_each_pair's_order": {"agree": 1, "disagree": 0}, "mean_difference": 0.195, "mean_absolute_difference_as_percent_of_the_mean_size": 7.5, "mean_absolute_difference_in_changes_between_members_as_percent_of_their_mean_size": 10.6}, "rev-vdW-DF2 against r²SCAN+rVV10": {"on_each_member's_sign": {"agree": 2, "disagree": 0}, "on_each_pair's_order": {"agree": 1, "disagree": 0}, "mean_difference": -0.545, "mean_absolute_difference_as_percent_of_the_mean_size": 21.0, "mean_absolute_difference_in_changes_between_members_as_percent_of_their_mean_size": 4.5}, "ωB97M-V against r²SCAN+rVV10": {"on_each_member's_sign": {"agree": 2, "disagree": 0}, "on_each_pair's_order": {"agree": 1, "disagree": 0}, "mean_difference": 0.255, "mean_absolute_difference_as_percent_of_the_mean_size": 9.8, "mean_absolute_difference_in_changes_between_members_as_percent_of_their_mean_size": 13.6}, "RPBE against r²SCAN+rVV10": {"on_each_member's_sign": {"agree": 2, "disagree": 0}, "on_each_pair's_order": {"agree": 1, "disagree": 0}, "mean_difference": -2.1, "mean_absolute_difference_as_percent_of_the_mean_size": 81.3, "mean_absolute_difference_in_changes_between_members_as_percent_of_their_mean_size": 34.8}}}, {"quantity": "the energy of the whole removal from this site, in eV", "methods_and_checks": ["A model of a step in thermal atomic layer etching. Materials and reagents are varied systematically, so this pair needn't be a known or workable etch. Each value is the energy of its equation's right side less the left, so a large positive one is a very unfavourable step. What isn't in square brackets is a gas. Each gas is the one written molecule, though some would condense or form dimers, as those of Al and Ga do strongly. Plane-wave PAW DFT, with no zero-point terms. Learned potentials proposed the structures, r²SCAN+rVV10 converged them, and any other method is a single point on those. RPBE has no dispersion term, so can put a state that dispersion binds, as it does a large adsorbed molecule, far too high. This sort of step hasn't been checked against measurements on surfaces. With two or more ligands on the atom, one search alone can miss a far lower form. "], "members": [{"member": "1", "note": "[surface] + PF₃ → [vacancy] + MnCl₂(PF₃).", "r²SCAN+rVV10": 2.45, "HSE06-D3(BJ)": 2.71, "rev-vdW-DF2": 2.07, "RPBE": 1.02, "ωB97M-V": 2.83}, {"member": "2", "note": "[surface] + 2 PF₃ → [vacancy] + MnCl₂(PF₃)₂.", "r²SCAN+rVV10": 2.03, "HSE06-D3(BJ)": 2.37, "rev-vdW-DF2": 1.78, "RPBE": 0.98, "ωB97M-V": 2.55}], "agreement": {"margin": 0.03, "all methods but RPBE": {"on_each_member's_sign": {"agree": 2, "disagree": 0}, "on_each_pair's_order": {"agree": 1, "disagree": 0}}, "all methods": {"on_each_member's_sign": {"agree": 2, "disagree": 0}, "on_each_pair's_order": {"agree": 1, "disagree": 0}}, "HSE06-D3(BJ) against r²SCAN+rVV10": {"on_each_member's_sign": {"agree": 2, "disagree": 0}, "on_each_pair's_order": {"agree": 1, "disagree": 0}, "mean_difference": 0.3, "mean_absolute_difference_as_percent_of_the_mean_size": 13.4, "mean_absolute_difference_in_changes_between_members_as_percent_of_their_mean_size": 19.0}, "rev-vdW-DF2 against r²SCAN+rVV10": {"on_each_member's_sign": {"agree": 2, "disagree": 0}, "on_each_pair's_order": {"agree": 1, "disagree": 0}, "mean_difference": -0.315, "mean_absolute_difference_as_percent_of_the_mean_size": 14.1, "mean_absolute_difference_in_changes_between_members_as_percent_of_their_mean_size": 31.0}, "ωB97M-V against r²SCAN+rVV10": {"on_each_member's_sign": {"agree": 2, "disagree": 0}, "on_each_pair's_order": {"agree": 1, "disagree": 0}, "mean_difference": 0.45, "mean_absolute_difference_as_percent_of_the_mean_size": 20.1, "mean_absolute_difference_in_changes_between_members_as_percent_of_their_mean_size": 33.3}, "RPBE against r²SCAN+rVV10": {"on_each_member's_sign": {"agree": 2, "disagree": 0}, "on_each_pair's_order": {"agree": 1, "disagree": 0}, "mean_difference": -1.24, "mean_absolute_difference_as_percent_of_the_mean_size": 55.4, "mean_absolute_difference_in_changes_between_members_as_percent_of_their_mean_size": 90.5}}}, {"quantity": "the energy of the whole removal from the bulk crystal, in eV", "methods_and_checks": ["A model of a step in thermal atomic layer etching. Materials and reagents are varied systematically, so this pair needn't be a known or workable etch. Each value is the energy of its equation's right side less the left, so a large positive one is a very unfavourable step. What isn't in square brackets is a gas. Each gas is the one written molecule, though some would condense or form dimers, as those of Al and Ga do strongly. Plane-wave PAW DFT, with no zero-point terms. Learned potentials proposed the structures, r²SCAN+rVV10 converged them, and any other method is a single point on those. RPBE has no dispersion term, so can put a state that dispersion binds, as it does a large adsorbed molecule, far too high. This sort of step hasn't been checked against measurements on surfaces. With two or more ligands on the atom, one search alone can miss a far lower form. "], "members": [{"member": "1", "note": "[Mn's share of the crystal] + PF₃ → MnCl₂(PF₃).", "r²SCAN+rVV10": 1.93, "HSE06-D3(BJ)": 2.1, "rev-vdW-DF2": 1.66, "RPBE": 0.81, "ωB97M-V": 2.21}, {"member": "2", "note": "[Mn's share of the crystal] + 2 PF₃ → MnCl₂(PF₃)₂.", "r²SCAN+rVV10": 1.51, "HSE06-D3(BJ)": 1.77, "rev-vdW-DF2": 1.37, "RPBE": 0.77, "ωB97M-V": 1.94}], "agreement": {"margin": 0.03, "all methods but RPBE": {"on_each_member's_sign": {"agree": 2, "disagree": 0}, "on_each_pair's_order": {"agree": 1, "disagree": 0}}, "all methods": {"on_each_member's_sign": {"agree": 2, "disagree": 0}, "on_each_pair's_order": {"agree": 1, "disagree": 0}}, "HSE06-D3(BJ) against r²SCAN+rVV10": {"on_each_member's_sign": {"agree": 2, "disagree": 0}, "on_each_pair's_order": {"agree": 1, "disagree": 0}, "mean_difference": 0.215, "mean_absolute_difference_as_percent_of_the_mean_size": 12.5, "mean_absolute_difference_in_changes_between_members_as_percent_of_their_mean_size": 21.4}, "rev-vdW-DF2 against r²SCAN+rVV10": {"on_each_member's_sign": {"agree": 2, "disagree": 0}, "on_each_pair's_order": {"agree": 1, "disagree": 0}, "mean_difference": -0.205, "mean_absolute_difference_as_percent_of_the_mean_size": 11.9, "mean_absolute_difference_in_changes_between_members_as_percent_of_their_mean_size": 31.0}, "ωB97M-V against r²SCAN+rVV10": {"on_each_member's_sign": {"agree": 2, "disagree": 0}, "on_each_pair's_order": {"agree": 1, "disagree": 0}, "mean_difference": 0.355, "mean_absolute_difference_as_percent_of_the_mean_size": 20.6, "mean_absolute_difference_in_changes_between_members_as_percent_of_their_mean_size": 35.7}, "RPBE against r²SCAN+rVV10": {"on_each_member's_sign": {"agree": 2, "disagree": 0}, "on_each_pair's_order": {"agree": 1, "disagree": 0}, "mean_difference": -0.93, "mean_absolute_difference_as_percent_of_the_mean_size": 54.1, "mean_absolute_difference_in_changes_between_members_as_percent_of_their_mean_size": 90.5}}}]}